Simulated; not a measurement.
{"material": "P-62m TaN(10-11) on I-42d CuBSe₂(101)", "family": "metals on semiconductors and insulators", "design": {"substrate": "CuBSe2", "film": "TaN", "fit": 1}, "method": "One abrupt interface between two stoichiometric slabs in vacuum, at 0 K, with the film strained to the substrate. Indices are on the axes of each space group's standard setting. Each crystal was relaxed beforehand in r²SCAN+rVV10 in VASP. The learned potential PET-MAD ranked its faces and endings, and with D3 chose the arrangement, and but for magnetic metals and some other magnets set the film's thinning and inner displacements and each slab's far face, which DFT holds as they are. r²SCAN+rVV10 in our DFT code (PAW, 480 eV, dipole correction) relaxed up to 6 Å on each side of the interface, and the same atoms of each slab alone, for up to three pairs of endings. The values are those of the pair with the highest work of separation less the cost of its two cuts, which is the potential's less what the bare slabs gain in DFT. Band edges are those of the unstrained bulk crystals in HSE06, plus any spin–orbit shift from r²SCAN in VASP, lined up by the atoms' potentials in each slab's middle, and followed to the interface along any field there.", "check_against_measurements": {"summary": "The barriers were compared with published measurements on 249 pairs, whatever face was measured and with a pair's two barriers related by its measured gap, and were 0.45 eV off for electrons and 0.53 for holes (root mean square), with the largest misses on wide gaps. Their differences between two substrates under one metal beat predicting none, though for electrons only narrowly without the gaps of over 5 eV, but those between two metals on one substrate didn't: they were 0.44 eV off against 0.38, though 70% of those measured at 0.2 eV or more had the right sign. The works were compared with those of 62 pairs, mostly from liquid drops on ceramics or glass and then raised by 28% (the median by which the solid metals' calculated surface energies exceed their liquids' measured surface tensions), and were 0.76 J/m² too high on average, most of all on nitrides, SiC and diamond, and their differences were worse than predicting none (1.04 against 0.54 J/m²). The dipole is unchecked. Where two metals' barriers were calculated to differ by 0.65 eV or more, the measured difference was typically a third of that, so a ranking of metals is the calculation's, and may not hold in real contacts. The 25 electron barriers that were calculated at 0.6 eV or less, with 1.5 eV or more for holes, were 0.5 eV too low on average. About a fifth of the library was added after this comparison: most of its magnets, ordered alloys and semimetals, every crystal of over 24 atoms, and those with Pr, Nd or a noble gas. Eleven electron barriers with those metals, seven of them Cr's, were then 0.77 eV off, or 0.43 without Cr on BN, which was 2.2 eV too low. Three more were stopped unfinished.", "properties": {"electron barrier": {"bar": "missed, with an error in a change of substrate of 0.63 eV, against a bar of 0.40 and 1.31 for predicting no change", "least_change_taken_as_resolved": "0.65 eV"}, "hole barrier": {"bar": "missed, with an error in a change of substrate of 0.80 eV, against a bar of 0.40 and 1.71 for predicting no change", "least_change_taken_as_resolved": "0.8 eV"}}, "failed": {"a barrier's change between two metals on one substrate": "an error of 0.44 eV, against a bar of 0.40 and 0.38 for predicting no change", "work of separation": "an error in a change of 1.04 J/m², against a bar of 0.45 and 0.54 for predicting no change"}}, "known_limit": "Against measurements of liquid metals on crystals with a gap, this method's works of separation did worse than predicting no change. They are those of ideal, clean faces, and can be many times the measured ones, above all on diamond, SiC and nitrides. Our DFT code often warns that a k-mesh, which is shifted off Γ, lacks the crystal's symmetry. For 107 bulk crystals with that warning, the HSE06 gaps were within 0.1 eV of VASP's. Its effect on the slabs is untested.", "warnings": ["Nothing tests how far the two crystals would react in time, or whether this interface could be grown. Other faces, endings or oxygen contents can give very different values."], "caution": "Some of these results are doubtful; see the notes after them.", "substrate": {"formula": "CuBSe2", "space_group": "I-42d", "lattice_lengths_A": [5.273, 5.273, 9.643], "face": "(101)", "cells_in_the_ending": 1, "outer_planes_before_relaxing": "Cu, Se at 0.6 Å, Cu at 1.2 Å, Se at 1.9 Å", "on_the_relaxed_bare_face": "each element's outermost atom lies at a depth of 0.0 Å for Se, 0.3 Å for Cu and 1.9 Å for B", "hse06_gap_eV": 2.34, "r2scan_rvv10_gap_without_spin_orbit_coupling_eV": 1.66, "spin_orbit_coupling_included": true, "bare_ionisation_energy_eV": 5.24, "bare_electron_affinity_eV": 2.9}, "film": {"formula": "TaN", "space_group": "P-62m", "lattice_lengths_A": [5.193, 5.193, 2.905], "face": "(10-11)", "cells_in_the_ending": 1, "outer_planes_before_relaxing": "N, Ta at 0.6 Å, TaN at 1.0 Å, Ta at 1.4 Å", "on_the_relaxed_bare_face": "each element's outermost atom lies at a depth of 0.0 Å for N and 0.5 Å for Ta", "note": "The lattice lengths are the unstrained crystal's, and the bare levels the strained film's.", "bare_work_function_eV": 4.03}, "fit": "1 cell of TaN(10-11) on 1 of CuBSe₂(101), with [1-210] along [010], in 29.0 Å² and 62 atoms; the film is strained by +2.6% and +1.6% in the plane and −0.9% along its normal", "values": {"electron_barrier_eV": 1.68, "hole_barrier_eV": 0.66, "work_of_separation_J_per_m2": 2.13, "shortest_distance_across_A": 1.91, "interface_dipole_eV": -0.55}, "standard_errors": {}, "definitions": {"electron_barrier_eV": "The substrate's conduction edge less the Fermi level.", "hole_barrier_eV": "The Fermi level less the substrate's valence edge.", "work_of_separation_J_per_m2": "The energy to part the interface into two relaxed slabs, with the film still strained.", "shortest_distance_across_A": "The shortest distance between an atom of the substrate and one of the film.", "interface_dipole_eV": "How far joining raises the film's levels against the substrate's, from where a common vacuum level puts them."}, "search": ["the learned potential PET-MAD, with D3's dispersion, relaxed 64 placings of 2 pairs of endings, and has a work of separation of 2.02 J/m² for this one", "CuBSe₂ ends, before relaxing and in one cell of its face, in Cu, Se at 0.6 Å, Cu at 1.2 Å, Se at 1.9 Å", "TaN ends, before relaxing and in one cell of its face, in N, Ta at 0.6 Å, TaN at 1.0 Å, Ta at 1.4 Å"], "other_endings": ["in the same DFT with CuBSe₂ ending in Se, B at 0.4 Å, Se at 0.9 Å, B at 1.5 Å, which ranks 0.24 J/m² behind: electron barrier 1.06 eV, hole barrier 1.29 eV, dipole −0.43 eV and work of separation 1.89 J/m², with a bare ionisation energy of 5.74 eV for CuBSe₂ and N–B nearest across (its joined cell's furthest atom, of Se, moved 0.37 Å)"], "bonding": "shortest distance across 1.91 Å (N–Cu, the film's atom first); contacts within 1.17 times their covalent radii and 0.7 Å of both atoms' shortest: N–Cu 3.5 per nm² at 1.91 Å, Ta–Se 3.5 per nm² at 2.63 Å, Ta–Cu 13.8 per nm² at 2.77–3.21 Å", "structure": {"cell_A": [[5.273, 0.0, 0.0], [2.637, 5.495, 0.0], [0.0, 0.0, 43.2]], "symbols": "Se B Se B Se Cu Se Cu Se B Se B Se Cu Se Cu Se B Se B Se Cu Se Cu Se B Se B Se Cu Se Cu N Ta Ta N Ta N N Ta Ta N Ta N N Ta Ta N Ta N N Ta Ta N Ta N N Ta Ta N Ta N", "substrate_atoms": 32, "positions_from_the_learned_potential_A": [[3.92, 0.52, 6.59], [2.93, 1.99, 7.47], [3.73, 3.81, 7.28], [2.63, 5.41, 8.0], [1.24, 1.63, 8.4], [5.22, 3.47, 9.13], [6.84, 5.07, 9.76], [2.64, 1.29, 10.29], [3.95, 3.1, 11.11], [2.63, 4.66, 11.48], [1.08, 0.86, 12.05], [5.27, 2.55, 12.63], [6.59, 4.12, 12.99], [2.64, 0.44, 13.78], [4.2, 2.13, 14.36], [2.64, 3.82, 14.94], [1.32, 0.13, 15.73], [5.27, 1.7, 16.1], [6.35, 3.39, 16.68], [5.27, 5.08, 17.25], [3.96, 1.16, 17.62], [2.64, 2.97, 18.41], [4.19, 4.66, 19.0], [5.22, 0.8, 19.6], [6.54, 2.64, 20.27], [5.26, 4.22, 20.74], [3.72, 0.38, 21.37], [2.58, 2.14, 21.76], [3.89, 3.67, 22.25], [7.37, 5.29, 23.49], [1.67, 1.61, 23.49], [4.84, 2.6, 24.24], [1.42, 1.33, 36.61], [2.38, 2.97, 36.02], [5.06, 5.33, 35.75], [7.05, 5.09, 35.84], [5.02, 1.65, 35.39], [4.07, 3.7, 34.9], [1.39, 2.82, 34.28], [2.42, 4.7, 33.77], [2.43, 1.28, 33.38], [4.48, 1.3, 33.37], [5.05, 3.42, 32.98], [4.02, 5.29, 32.43], [6.66, 4.43, 31.89], [5.05, 0.83, 31.35], [2.42, 2.93, 30.95], [4.48, 2.93, 30.95], [5.06, 5.03, 30.55], [1.39, 1.43, 30.03], [4.04, 0.56, 29.48], [5.06, 2.45, 28.92], [2.42, 4.55, 28.54], [4.47, 4.54, 28.53], [2.42, 1.16, 28.15], [6.68, 3.05, 27.57], [4.04, 2.15, 27.06], [5.09, 4.15, 26.5], [5.08, 0.6, 26.13], [1.82, 0.66, 26.2], [2.45, 2.77, 25.72], [6.79, 4.58, 25.23]], "relaxed_positions_A": [[3.92, 0.52, 6.59], [2.93, 1.99, 7.47], [3.73, 3.81, 7.28], [2.63, 5.41, 8.0], [1.24, 1.63, 8.4], [5.22, 3.47, 9.13], [6.84, 5.07, 9.76], [2.64, 1.29, 10.29], [3.95, 3.1, 11.11], [2.63, 4.66, 11.48], [1.08, 0.86, 12.05], [5.27, 2.55, 12.63], [6.59, 4.12, 12.99], [2.64, 0.44, 13.78], [4.2, 2.13, 14.36], [2.64, 3.82, 14.94], [1.32, 0.13, 15.73], [5.27, 1.7, 16.1], [6.35, 3.39, 16.68], [5.27, 5.08, 17.25], [3.96, 1.16, 17.62], [2.64, 2.97, 18.41], [4.2, 4.65, 18.99], [5.24, 0.8, 19.59], [6.56, 2.64, 20.27], [5.27, 4.21, 20.73], [3.72, 0.39, 21.37], [2.61, 2.17, 21.74], [3.9, 3.71, 22.23], [6.43, 5.6, 23.77], [1.7, 1.61, 23.49], [4.88, 2.63, 24.22], [1.42, 1.31, 36.65], [2.38, 2.95, 36.05], [5.07, 5.31, 35.78], [7.06, 5.07, 35.88], [5.03, 1.63, 35.42], [4.08, 3.68, 34.93], [1.4, 2.8, 34.31], [2.43, 4.68, 33.8], [2.44, 1.26, 33.41], [4.49, 1.28, 33.4], [5.06, 3.4, 33.02], [4.03, 5.27, 32.46], [6.67, 4.41, 31.92], [5.06, 0.81, 31.38], [2.42, 2.91, 30.98], [4.49, 2.91, 30.98], [5.07, 5.01, 30.58], [1.39, 1.4, 30.06], [4.04, 0.55, 29.51], [5.06, 2.43, 28.96], [2.43, 4.52, 28.59], [4.48, 4.54, 28.58], [2.42, 1.16, 28.18], [6.67, 3.03, 27.62], [4.03, 2.14, 27.12], [5.08, 4.12, 26.55], [5.08, 0.6, 26.18], [1.82, 0.65, 26.24], [2.43, 2.75, 25.74], [6.75, 4.55, 25.33]], "largest_force_eV_per_A": 0.052}, "notes_on_the_results": {"warnings": ["The joined cell has rearranged, moving an atom of Cu in CuBSe₂ by 1.7 Å, and another search could end elsewhere."]}, "run_times": ["structure search with the learned potential PET-MAD and D3 (62 atoms): 215 s on 16 vCPUs (AMD EPYC).", "r²SCAN+rVV10 potentials and edges of a bulk crystal in our DFT code (8 atoms): 9 s on 16 vCPUs (AMD EPYC).", "HSE06 band edges of a bulk crystal in our DFT code (8 atoms): 15 s on 16 vCPUs (AMD EPYC).", "r²SCAN+rVV10 relaxation of a slab in our DFT code, 5 runs (30 to 62 atoms): 34 to 329 s each on 16 vCPUs (AMD EPYC).", "r²SCAN+rVV10 single point of a slab in our DFT code, 5 runs (30 to 62 atoms): 19 to 159 s each on 16 vCPUs (AMD EPYC)."]}